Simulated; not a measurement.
{"material": "P4₂/mnm RuIn₃(101) on F-43m GaAs(110)", "family": "junctions of semiconductors and insulators", "design": {"substrate": "GaAs", "film": "RuIn3", "fit": 1}, "method": "One abrupt interface between two stoichiometric slabs in vacuum, at 0 K, with the film strained to the substrate. Indices are on the axes of each space group's standard setting. Each crystal was relaxed beforehand in r²SCAN+rVV10 in VASP. The learned potential PET-MAD ranked its faces and endings, and with D3 chose the arrangement, and but for magnetic metals and some other magnets set the film's thinning and inner displacements and each slab's far face, which DFT holds as they are. r²SCAN+rVV10 in our DFT code (PAW, 480 eV, dipole correction) relaxed up to 6 Å on each side of the interface, and the same atoms of each slab alone, for up to three pairs of endings. The values are those of the pair with the highest work of separation less the cost of its two cuts, which is the potential's less what the bare slabs gain in DFT. Band edges are those of the unstrained bulk crystals in HSE06, plus any spin–orbit shift from r²SCAN in VASP, lined up by the atoms' potentials in each slab's middle, and followed to the interface along any field there.", "check_against_measurements": {"summary": "The valence offsets were compared with published measurements on 103 pairs, whatever face was measured, and the conduction offsets on 40, many of them derived from measured gaps. They were 0.91 and 0.93 eV off (root mean square). Half of the valence offsets were within 0.38 eV, but 19 missed by over 1 eV, and the worst by 3.9 eV. Sorted afterwards, those with a face that is said to be made neutral by a partly filled plane, or with a warning of a field, did no better than predicting no change, and those with a gap of over 6 eV were about 1.2 eV off. The work and the dipole are unchecked. About a fifth of the library was added after this comparison: most of its magnets, ordered alloys and semimetals, every crystal of over 24 atoms, and those with Pr, Nd or a noble gas.", "properties": {"valence offset": {"bar": "missed, with a mean error in a change of 0.92 eV, against a bar of 0.35 and 1.76 for predicting no change", "least_change_taken_as_resolved": "0.95 eV"}, "conduction offset": {"bar": "missed, with a mean error in a change of 0.70 eV, against a bar of 0.35 and 1.42 for predicting no change", "least_change_taken_as_resolved": "0.95 eV"}}}, "known_limit": "Our DFT code often warns that a k-mesh, which is shifted off Γ, lacks the crystal's symmetry. For 107 bulk crystals with that warning, the HSE06 gaps were within 0.1 eV of VASP's. Its effect on the slabs is untested.", "warnings": ["Nothing tests how far the two crystals would react in time, or whether this interface could be grown. Other faces, endings or oxygen contents can give very different values."], "caution": "Some of these results are doubtful; see the notes after them.", "substrate": {"formula": "GaAs", "space_group": "F-43m", "lattice_lengths_A": [5.65, 5.65, 5.65], "face": "(110)", "cells_in_the_ending": 1, "outer_planes_before_relaxing": "GaAs, GaAs at 2.0 Å", "on_the_relaxed_bare_face": "each element's outermost atom lies at a depth of 0.0 Å for As and 0.7 Å for Ga", "hse06_gap_eV": 1.31, "r2scan_rvv10_gap_without_spin_orbit_coupling_eV": 1.02, "spin_orbit_coupling_included": true, "bare_ionisation_energy_eV": 5.17, "bare_electron_affinity_eV": 3.86}, "film": {"formula": "RuIn3", "space_group": "P4_2/mnm", "lattice_lengths_A": [7.008, 7.008, 7.279], "face": "(101)", "cells_in_the_ending": 1, "outer_planes_before_relaxing": "In, In₂ at 0.5 Å, Ru₂ at 1.7 Å, In₂ at 2.1 Å (the cut goes through a plane of In₂, and leaves it partly filled, with In)", "on_the_relaxed_bare_face": "each element's outermost atom lies at a depth of 0.0 Å for In and 1.6 Å for Ru", "note": "The lattice lengths are the unstrained crystal's, and the bare levels the strained film's.", "hse06_gap_eV": 0.56, "r2scan_rvv10_gap_without_spin_orbit_coupling_eV": 0.38, "spin_orbit_coupling_included": true, "bare_ionisation_energy_eV": 4.56, "bare_electron_affinity_eV": 4.0}, "fit": "1 cell of RuIn₃(101) on 3 of GaAs(110), with [010] along [1-1-2], in 67.7 Å² and 152 atoms; the film is strained by −1.3% and −3.1% in the plane and +1.5% along its normal", "values": {"valence_offset_eV": 0.1, "conduction_offset_eV": -0.64, "work_of_separation_J_per_m2": 1.39, "shortest_distance_across_A": 2.52, "interface_dipole_eV": -0.5, "alignment": "between types I and II, as the two valence edges are nearly level"}, "standard_errors": {"work_of_separation_J_per_m2": 0.06, "interface_dipole_eV": 0.1, "shortest_distance_across_A": 0.02}, "definitions": {"valence_offset_eV": "The film's valence edge less the substrate's.", "conduction_offset_eV": "The film's conduction edge less the substrate's.", "work_of_separation_J_per_m2": "The energy to part the interface into two relaxed slabs, with the film still strained.", "shortest_distance_across_A": "The shortest distance between an atom of the substrate and one of the film.", "interface_dipole_eV": "How far joining raises the film's levels against the substrate's, from where a common vacuum level puts them.", "standard_errors": "Rough allowances for tied endings, a field in a slab, charge in r²SCAN's bands or a semimetal's gap on the k-mesh. They aren't statistical, and leave out the method's own error."}, "search": ["the learned potential PET-MAD, with D3's dispersion, relaxed 96 placings of 3 pairs of endings, and has a work of separation of 1.44 J/m² for this one", "GaAs ends, before relaxing and in one cell of its face, in GaAs, GaAs at 2.0 Å", "RuIn₃ ends, before relaxing and in one cell of its face, in In, In₂ at 0.5 Å, Ru₂ at 1.7 Å, In₂ at 2.1 Å (the cut goes through a plane of In₂, and leaves it partly filled, with In)"], "other_endings": ["in the same DFT with RuIn₃ ending in In, In at 0.5 Å, In at 1.1 Å, Ru₂ at 2.3 Å (the cut goes through a plane of In₂, and leaves it partly filled, with In), which ranks 0.03 J/m² behind: valence offset +0.11 eV, conduction offset −0.63 eV, dipole −0.70 eV and work of separation 1.27 J/m², with a bare ionisation energy of 4.36 eV for RuIn₃ and Ru–Ga nearest across (its joined cell's furthest atom, of In, moved 2.94 Å; less sure, for next to no gap in the joined cell, states deep in a bare slab's gap and a rearranged joined cell)", "in the same DFT with RuIn₃ ending in In, In₂ at 0.4 Å, Ru₂ at 0.8 Å, In₂ at 2.0 Å (the cut goes through a plane of In₂, and leaves it partly filled, with In), which ranks 0.05 J/m² behind: valence offset +0.10 eV, conduction offset −0.65 eV, dipole −0.72 eV and work of separation 1.39 J/m², with a bare ionisation energy of 4.35 eV for RuIn₃ and Ru–As nearest across (its joined cell's furthest atom, of As, moved 0.98 Å; less sure, for a field in a slab, next to no gap in the joined cell and states deep in a bare slab's gap)", "another pair of endings ties with the first, in this ranking or in the potential's alone, so its values could have come first"], "bonding": "shortest distance across 2.52 Å (Ru–Ga, the film's atom first); contacts within 1.17 times their covalent radii and 0.7 Å of both atoms' shortest: Ru–Ga 1.5 per nm² at 2.52 Å, In–Ga 5.9 per nm² at 2.60–3.07 Å, In–As 3.0 per nm² at 2.72–2.77 Å, Ru–As 1.5 per nm² at 2.72 Å", "structure": {"cell_A": [[3.995, 5.65, 0.0], [-7.99, 5.65, 0.0], [0.0, 0.0, 64.0]], "symbols": "Ga As Ga As Ga As Ga As Ga As Ga As Ga As Ga As Ga As Ga As Ga As Ga As Ga As Ga As Ga As Ga As Ga As Ga As Ga As Ga As Ga As Ga As Ga As Ga As Ga As Ga As Ga As Ga As Ga As Ga As Ga As Ga As Ga As Ga As Ga As Ga As In In In Ru Ru In In In In In In Ru Ru In In In In In In Ru Ru In In In In In In Ru Ru In In In In In In Ru Ru In In In In In In Ru Ru In In In In In In Ru Ru In In In In In In Ru Ru In In In In In In Ru Ru In In In In In In Ru Ru In In In", "substrate_atoms": 72, "positions_from_the_learned_potential_A": [[-2.0, 8.07, 8.35], [-4.0, 6.88, 7.68], [-4.0, 5.66, 9.84], [-6.0, 4.25, 9.94], [-2.0, 8.46, 11.94], [-4.0, 7.04, 11.9], [-3.99, 5.65, 13.92], [-5.99, 4.24, 13.92], [-2.0, 8.47, 15.91], [-3.99, 7.06, 15.91], [-3.99, 5.65, 17.91], [-5.99, 4.24, 17.91], [-2.0, 8.47, 19.91], [-3.99, 7.06, 19.91], [-3.99, 5.65, 21.91], [-5.99, 4.24, 21.91], [-2.0, 8.47, 23.9], [-3.99, 7.06, 23.9], [-4.01, 5.66, 25.98], [-2.0, 9.86, 25.92], [-2.04, 8.38, 27.89], [-4.01, 6.93, 28.11], [-4.17, 5.86, 30.57], [-1.96, 9.76, 29.9], [-6.0, 8.07, 8.35], [-0.01, 1.23, 7.68], [-0.0, 0.01, 9.84], [1.99, 4.25, 9.94], [-5.99, 8.46, 11.94], [-0.0, 1.39, 11.9], [-7.99, 5.65, 13.92], [2.0, 4.24, 13.92], [-5.99, 8.47, 15.91], [0.0, 1.41, 15.91], [0.0, 0.0, 17.91], [2.0, 4.24, 17.91], [-5.99, 8.47, 19.91], [0.0, 1.41, 19.91], [0.0, 0.0, 21.91], [2.0, 4.24, 21.91], [-5.99, 8.47, 23.9], [0.0, 1.41, 23.9], [-4.0, 11.25, 25.81], [2.01, 4.22, 25.88], [-5.91, 8.43, 27.85], [-0.01, 1.51, 27.67], [-3.91, 11.11, 29.34], [1.98, 4.22, 29.82], [-2.0, 2.42, 8.35], [-0.01, 6.88, 7.68], [-0.0, 5.66, 9.84], [-2.0, 4.25, 9.94], [-2.0, 2.81, 11.94], [-0.0, 7.04, 11.9], [0.0, 5.65, 13.92], [-2.0, 4.24, 13.92], [-2.0, 2.82, 15.91], [0.0, 7.06, 15.91], [0.0, 5.65, 17.91], [-2.0, 4.24, 17.91], [-2.0, 2.82, 19.91], [0.0, 7.06, 19.91], [0.0, 5.65, 21.91], [-2.0, 4.24, 21.91], [-2.0, 2.82, 23.9], [0.0, 7.06, 23.9], [0.02, 5.64, 25.88], [-2.0, 4.25, 25.97], [-2.03, 2.92, 28.07], [0.02, 7.07, 27.84], [-0.02, 5.7, 29.84], [-1.96, 4.25, 30.31], [1.65, 3.75, 56.32], [-4.34, 6.88, 56.08], [-1.32, 2.9, 56.13], [0.79, 7.41, 54.63], [-4.1, 9.16, 54.72], [2.99, 5.94, 54.45], [-1.81, 7.67, 54.48], [-0.14, 5.04, 54.11], [-6.0, 5.07, 54.38], [-3.14, 4.21, 53.65], [1.71, 2.46, 53.47], [-0.85, 2.68, 53.12], [-4.08, 6.58, 53.15], [-3.74, 9.08, 52.03], [0.92, 7.23, 51.98], [-2.08, 6.47, 51.48], [-0.09, 0.82, 51.45], [-0.37, 3.94, 50.9], [-5.11, 5.72, 50.9], [-3.37, 10.31, 49.71], [-0.14, 6.4, 49.71], [-1.16, 8.78, 49.3], [2.06, 4.86, 49.29], [-4.16, 7.94, 48.9], [-2.16, 2.29, 48.9], [0.83, 1.46, 48.49], [-2.38, 5.38, 48.51], [-4.95, 5.58, 48.08], [-0.19, 3.84, 48.08], [0.04, 6.29, 46.89], [-3.21, 10.17, 46.9], [1.76, 3.76, 46.34], [-4.23, 3.76, 46.34], [-4.51, 6.88, 45.78], [-1.27, 3.0, 45.77], [0.47, 7.6, 44.58], [-4.28, 9.33, 44.58], [2.68, 6.06, 44.17], [-2.09, 7.79, 44.16], [-0.31, 5.22, 43.77], [-6.31, 5.22, 43.77], [-3.32, 4.39, 43.37], [1.46, 2.66, 43.38], [-1.1, 2.86, 42.95], [-4.34, 6.77, 42.96], [-4.1, 9.22, 41.76], [0.63, 7.45, 41.77], [-2.38, 6.69, 41.21], [-0.39, 1.04, 41.21], [-0.67, 4.16, 40.65], [-5.41, 5.94, 40.64], [-3.67, 10.53, 39.46], [-0.44, 6.61, 39.46], [-1.47, 8.99, 39.05], [1.76, 5.07, 39.04], [-4.46, 8.16, 38.65], [-2.46, 2.5, 38.65], [0.52, 1.67, 38.24], [-2.69, 5.59, 38.26], [-5.25, 5.79, 37.83], [-0.5, 4.05, 37.83], [-0.24, 6.48, 36.65], [-3.46, 10.39, 36.62], [1.51, 3.98, 36.11], [-4.53, 3.95, 36.11], [-4.83, 7.05, 35.55], [-1.51, 3.2, 35.54], [0.24, 7.77, 34.4], [-4.51, 9.53, 34.35], [2.47, 6.26, 33.92], [-2.35, 7.89, 33.95], [-0.57, 5.44, 33.47], [-6.61, 5.38, 33.36], [-3.55, 4.57, 33.25], [1.3, 3.01, 33.11], [-1.39, 3.11, 32.73], [-4.6, 6.87, 32.86], [-3.99, 8.94, 31.47], [0.51, 7.52, 31.64], [-0.14, 1.67, 31.05]], "relaxed_positions_A": [[-2.0, 8.07, 8.35], [-4.0, 6.88, 7.68], [-4.0, 5.66, 9.84], [-6.0, 4.25, 9.94], [-2.0, 8.46, 11.94], [-4.0, 7.04, 11.9], [-3.99, 5.65, 13.92], [-5.99, 4.24, 13.92], [-2.0, 8.47, 15.91], [-3.99, 7.06, 15.91], [-3.99, 5.65, 17.91], [-5.99, 4.24, 17.91], [-2.0, 8.47, 19.91], [-3.99, 7.06, 19.91], [-3.99, 5.65, 21.91], [-5.99, 4.24, 21.91], [-2.0, 8.47, 23.9], [-3.99, 7.06, 23.9], [-4.01, 5.66, 25.96], [-2.0, 9.85, 25.92], [-2.06, 8.38, 27.9], [-4.01, 6.91, 28.08], [-4.15, 5.92, 30.56], [-1.97, 9.78, 29.92], [-6.0, 8.07, 8.35], [-0.01, 1.23, 7.68], [-0.0, 0.01, 9.84], [1.99, 4.25, 9.94], [-5.99, 8.46, 11.94], [-0.0, 1.39, 11.9], [-7.99, 5.65, 13.92], [2.0, 4.24, 13.92], [-5.99, 8.47, 15.91], [0.0, 1.41, 15.91], [0.0, 0.0, 17.91], [2.0, 4.24, 17.91], [-5.99, 8.47, 19.91], [0.0, 1.41, 19.91], [0.0, 0.0, 21.91], [2.0, 4.24, 21.91], [-5.99, 8.47, 23.9], [0.0, 1.41, 23.9], [-3.99, 11.25, 25.82], [2.0, 4.23, 25.88], [-5.9, 8.43, 27.85], [-0.03, 1.56, 27.67], [-3.92, 11.08, 29.28], [1.99, 4.25, 29.81], [-2.0, 2.42, 8.35], [-0.01, 6.88, 7.68], [-0.0, 5.66, 9.84], [-2.0, 4.25, 9.94], [-2.0, 2.81, 11.94], [-0.0, 7.04, 11.9], [0.0, 5.65, 13.92], [-2.0, 4.24, 13.92], [-2.0, 2.82, 15.91], [0.0, 7.06, 15.91], [0.0, 5.65, 17.91], [-2.0, 4.24, 17.91], [-2.0, 2.82, 19.91], [0.0, 7.06, 19.91], [0.0, 5.65, 21.91], [-2.0, 4.24, 21.91], [-2.0, 2.82, 23.9], [0.0, 7.06, 23.9], [-0.0, 5.64, 25.88], [-2.01, 4.24, 25.96], [-2.07, 2.94, 28.08], [-0.0, 7.07, 27.83], [-0.04, 5.7, 29.85], [-1.99, 4.24, 30.29], [1.7, 3.72, 56.34], [-4.29, 6.85, 56.1], [-1.27, 2.87, 56.16], [0.84, 7.38, 54.66], [-4.05, 9.13, 54.74], [3.05, 5.91, 54.48], [-1.75, 7.65, 54.51], [-0.09, 5.01, 54.14], [-5.95, 5.04, 54.41], [-3.08, 4.18, 53.67], [1.76, 2.43, 53.5], [-0.8, 2.65, 53.15], [-4.03, 6.55, 53.18], [-3.68, 9.05, 52.05], [0.97, 7.2, 52.0], [-2.03, 6.44, 51.51], [-0.04, 0.79, 51.48], [-0.31, 3.92, 50.93], [-5.06, 5.69, 50.92], [-3.32, 10.29, 49.74], [-0.08, 6.37, 49.74], [-1.11, 8.75, 49.33], [2.11, 4.83, 49.32], [-4.1, 7.91, 48.93], [-2.1, 2.26, 48.93], [0.88, 1.43, 48.52], [-2.33, 5.35, 48.54], [-4.89, 5.55, 48.11], [-0.14, 3.81, 48.11], [0.1, 6.26, 46.92], [-3.16, 10.14, 46.92], [1.82, 3.73, 46.36], [-4.18, 3.73, 46.37], [-4.46, 6.85, 45.8], [-1.21, 2.98, 45.8], [0.53, 7.57, 44.61], [-4.23, 9.3, 44.61], [2.74, 6.03, 44.2], [-2.03, 7.76, 44.19], [-0.26, 5.19, 43.8], [-6.25, 5.19, 43.8], [-3.26, 4.36, 43.4], [1.51, 2.63, 43.41], [-1.05, 2.83, 42.98], [-4.28, 6.74, 42.98], [-4.05, 9.19, 41.79], [0.69, 7.42, 41.8], [-2.33, 6.66, 41.24], [-0.33, 1.01, 41.24], [-0.62, 4.13, 40.68], [-5.36, 5.91, 40.67], [-3.62, 10.5, 39.48], [-0.38, 6.58, 39.49], [-1.41, 8.96, 39.07], [1.81, 5.04, 39.06], [-4.41, 8.13, 38.67], [-2.41, 2.47, 38.67], [0.58, 1.64, 38.27], [-2.63, 5.56, 38.29], [-5.2, 5.76, 37.86], [-0.44, 4.02, 37.86], [-0.18, 6.46, 36.67], [-3.4, 10.35, 36.65], [1.56, 3.95, 36.14], [-4.47, 3.91, 36.15], [-4.83, 7.03, 35.55], [-1.48, 3.2, 35.53], [0.28, 7.77, 34.38], [-4.47, 9.52, 34.36], [2.47, 6.23, 33.89], [-2.33, 7.88, 33.96], [-0.6, 5.45, 33.5], [-6.6, 5.39, 33.38], [-3.57, 4.58, 33.27], [1.3, 3.03, 33.19], [-1.41, 3.11, 32.7], [-4.6, 6.87, 32.85], [-4.02, 8.98, 31.51], [0.47, 7.52, 31.66], [-0.01, 1.68, 31.07]], "largest_force_eV_per_A": 0.064}, "notes_on_the_results": {"warnings": ["Alone, the slab of RuIn₃ has states deep in its gap, as a face that isn't fully reconstructed does. Its bare levels, the dipole and the work may therefore be far from a real surface's, and so may the line-up where the crystals hardly bond.", "The joined cell has next to no gap in r²SCAN, so the offsets depend on how the states there are filled."]}, "run_times": ["structure search with the learned potential PET-MAD and D3 (152 atoms): 572 s on 16 vCPUs (AMD EPYC).", "r²SCAN+rVV10 potentials and edges of a bulk crystal in our DFT code, 2 runs (2 to 16 atoms): 7 to 9 s each on 16 vCPUs (AMD EPYC, Intel Xeon).", "HSE06 band edges of a bulk crystal in our DFT code (2 atoms): 11 s on 16 vCPUs (Intel Xeon).", "HSE06 band edges of a bulk crystal in our DFT code (16 atoms): 5 s on 60 vCPUs (AMD EPYC).", "r²SCAN+rVV10 relaxation of a slab in our DFT code, 7 runs (72 to 152 atoms): 28 to 2,036 s each on 16 vCPUs (AMD EPYC, Intel Xeon).", "r²SCAN+rVV10 single point of a slab in our DFT code, 7 runs (72 to 152 atoms): 48 to 361 s each on 16 vCPUs (AMD EPYC)."]}